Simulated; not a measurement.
{"material": "P2₁/m ZrSe₃(001) on I4₁/amd HfSiO₄(101)", "family": "junctions of semiconductors and insulators", "design": {"substrate": "HfSiO4", "film": "ZrSe3", "fit": 1}, "method": "One abrupt interface between two stoichiometric slabs in vacuum, at 0 K, with the film strained to the substrate. Each crystal was relaxed beforehand in r²SCAN+rVV10 in VASP. The learned potential PET-MAD ranked its faces and endings, and with D3 chose the arrangement, and but for a ferromagnet set the film's thinning and inner displacements and each slab's far face, which DFT holds as they are. r²SCAN+rVV10 in our DFT code (PAW, 480 eV, dipole correction) relaxed up to 6 Å on each side of the interface, and the same atoms of each slab alone, for up to three pairs of endings. The values are those of the pair with the highest work of separation less what its two cuts cost in the potential. Band edges are those of the unstrained bulk crystals in HSE06, plus any spin–orbit shift from r²SCAN in VASP, lined up by the atoms' potentials in each slab's middle, and followed to the interface along any field there.", "check_against_measurements": {"summary": "The valence offsets were compared with published measurements on 103 pairs, whatever face was measured, and the conduction offsets on 40, many of them derived from measured gaps. They were 0.91 and 0.93 eV off (root mean square). Half of the valence offsets were within 0.38 eV, but 19 missed by over 1 eV, and the worst by 3.9 eV. Sorted afterwards, those with a face that is said to be made neutral by a partly filled plane, or with a warning of a field, did no better than predicting no change, and those with a gap of over 6 eV were about 1.2 eV off. The work and the dipole are unchecked. About a fifth of the library was added after this comparison: most of its magnets, ordered alloys and semimetals, every crystal of over 24 atoms, and those with Pr, Nd or a noble gas.", "properties": {"valence offset": {"bar": "missed, with a mean error in a change of 0.92 eV, against a bar of 0.35 and 1.76 for predicting no change", "least_change_taken_as_resolved": "0.95 eV"}, "conduction offset": {"bar": "missed, with a mean error in a change of 0.70 eV, against a bar of 0.35 and 1.42 for predicting no change", "least_change_taken_as_resolved": "0.95 eV"}}}, "warnings": ["Nothing tests whether the two crystals would react, or whether this interface could be grown. Other faces, endings or oxygen contents can give very different values."], "caution": "Some of these results are doubtful; see the notes after them.", "substrate": {"formula": "HfSiO4", "space_group": "I4_1/amd", "lattice_lengths_A": [6.557, 6.557, 5.963], "face": "(101)", "cells_in_the_ending": 1, "outer_planes_before_relaxing": "Hf, O₃ at 0.4 Å, SiO at 1.1 Å, SiO at 2.2 Å", "hse06_gap_eV": 7.29, "spin_orbit_coupling_included": true, "bare_ionisation_energy_eV": 7.26, "bare_electron_affinity_eV": -0.03}, "film": {"formula": "ZrSe3", "space_group": "P2_1/m", "lattice_lengths_A": [5.418, 3.761, 9.544], "face": "(001)", "cells_in_the_ending": 1, "outer_planes_before_relaxing": "Se₂, Zr at 1.7 Å, Se at 2.6 Å", "hse06_gap_eV": 0.95, "spin_orbit_coupling_included": true, "bare_ionisation_energy_eV": 5.61, "bare_electron_affinity_eV": 4.67}, "fit": "3 cells of ZrSe₃(001) on 2 of HfSiO₄(101), with [1-10] along [010], in 58.1 Å² and 192 atoms; the film is strained by −0.4% and −4.6% in the plane and +1.9% along its normal", "values": {"valence_offset_eV": 1.09, "conduction_offset_eV": -5.26, "work_of_separation_J_per_m2": 0.51, "shortest_distance_across_A": 2.97, "interface_dipole_eV": -0.56, "alignment": "straddling (type I), with the lower conduction edge in ZrSe₃ and the higher valence edge in ZrSe₃"}, "standard_errors": {}, "definitions": {"valence_offset_eV": "The film's valence edge less the substrate's.", "conduction_offset_eV": "The film's conduction edge less the substrate's.", "work_of_separation_J_per_m2": "The energy to part the interface into two relaxed slabs, with the film still strained.", "shortest_distance_across_A": "The shortest distance between an atom of the substrate and one of the film.", "interface_dipole_eV": "How far joining raises the film's levels against the substrate's, from where a common vacuum level puts them."}, "search": ["the learned potential PET-MAD, with D3's dispersion, relaxed 32 placings, and has a work of separation of 0.59 J/m² for this one", "HfSiO₄ ends, before relaxing and in one cell of its face, in Hf, O₃ at 0.4 Å, SiO at 1.1 Å, SiO at 2.2 Å", "ZrSe₃ ends, before relaxing and in one cell of its face, in Se₂, Zr at 1.7 Å, Se at 2.6 Å"], "other_endings": [], "bonding": "shortest distance across 2.97 Å (Se–Hf, the film's atom first); contacts within 1.17 times their covalent radii and 0.7 Å of both atoms' shortest: Se–Hf 3.4 per nm² at 2.97–2.99 Å", "structure": {"cell_A": [[-3.9, 5.271, 0.0], [-7.125, -5.271, 0.0], [0.0, 0.0, 64.0]], "symbols": "Hf O O O O Si Si O O O O Hf Hf O O O O Si Si O O O O Hf Hf O O O O Si Si O O O O Hf Hf O O O O Si Si O O O O Hf Hf O O O O Si Si O O O O Hf Hf O O O O Si Si O O O O Hf Hf O O O O Si Si O O O O Hf Hf O O O O Si Si O O O O Hf Hf O O O O Si Si O O O O Hf Hf O O O O Si Si O O O O Hf Se Se Zr Se Se Zr Se Se Se Se Zr Se Se Zr Se Se Se Se Zr Se Se Zr Se Se Se Se Zr Se Se Zr Se Se Se Se Zr Se Se Zr Se Se Se Se Zr Se Se Zr Se Se Se Se Zr Se Se Zr Se Se Se Se Zr Se Se Zr Se Se Se Se Zr Se Se Zr Se Se", "substrate_atoms": 120, "positions_from_the_learned_potential_A": [[-8.14, -1.94, 7.66], [-9.51, -0.5, 7.49], [-7.16, -3.67, 7.49], [-2.64, 2.13, 7.95], [-6.58, -0.79, 8.3], [-5.23, 0.2, 8.23], [-2.56, 2.19, 9.52], [-8.35, -2.1, 9.67], [-5.11, 0.3, 9.91], [-3.82, 2.77, 10.33], [-2.38, 0.81, 10.33], [-6.82, -0.97, 10.62], [-4.12, 1.03, 11.69], [-7.16, -2.73, 12.04], [-8.61, -0.78, 12.04], [-5.86, -0.26, 12.31], [-2.65, 2.11, 12.8], [-8.47, -2.19, 12.82], [-5.72, -0.15, 13.92], [-4.41, 0.81, 13.94], [-8.34, -2.09, 14.43], [-1.51, 0.39, 14.72], [-3.97, 3.71, 14.72], [-2.96, 1.89, 15.02], [-7.33, -1.35, 16.13], [-3.27, 0.15, 16.43], [-4.71, 2.1, 16.43], [-1.96, 2.63, 16.72], [-5.88, -0.27, 17.21], [-4.58, 0.69, 17.23], [-8.94, -2.54, 18.33], [-7.64, -1.57, 18.35], [-4.44, 0.8, 18.84], [-3.12, 3.28, 19.13], [-1.68, 1.33, 19.13], [-6.19, -0.5, 19.43], [-3.43, 1.54, 20.54], [-6.5, -2.24, 20.84], [-7.94, -0.29, 20.84], [-5.18, 0.24, 21.13], [-1.98, 2.61, 21.62], [-7.8, -1.69, 21.64], [-5.04, 0.35, 22.74], [-3.74, 1.31, 22.76], [-7.67, -1.59, 23.25], [-0.84, 0.89, 23.51], [-3.3, 4.2, 23.51], [-2.27, 2.4, 23.87], [-6.69, -0.86, 24.95], [-2.57, 0.66, 25.23], [-4.01, 2.61, 25.24], [-8.42, -2.11, 25.62], [-5.18, 0.25, 25.9], [-3.85, 1.22, 26.04], [-8.29, -2.03, 27.29], [-6.95, -1.05, 27.25], [-3.76, 1.28, 27.63], [-9.54, -1.38, 28.05], [-8.01, -3.45, 27.96], [-5.38, 0.08, 27.97], [-6.52, 3.33, 7.66], [-3.99, -0.5, 7.49], [-5.54, 1.6, 7.49], [-8.15, 2.13, 7.95], [-1.06, -0.79, 8.3], [-10.75, 0.2, 8.23], [-4.17, -3.08, 9.52], [-2.84, -2.1, 9.67], [-6.72, -4.97, 9.91], [-5.44, -2.5, 10.33], [-7.89, 0.81, 10.33], [-1.31, -0.97, 10.62], [-5.74, -4.24, 11.69], [-5.55, 2.54, 12.04], [-3.1, -0.78, 12.04], [-0.35, -0.26, 12.31], [-8.17, 2.11, 12.8], [-2.96, -2.19, 12.82], [-4.11, 5.12, 13.92], [-6.03, -4.46, 13.94], [-2.82, -2.09, 14.43], [-7.02, 0.39, 14.72], [-5.58, -1.56, 14.72], [-4.58, -3.38, 15.02], [-1.82, -1.35, 16.13], [-8.78, 0.15, 16.43], [-6.33, -3.17, 16.43], [-3.57, -2.64, 16.72], [-4.27, 5.0, 17.21], [-6.19, -4.58, 17.23], [-3.43, -2.54, 18.33], [-2.13, -1.57, 18.35], [-6.05, -4.47, 18.84], [-4.74, -1.99, 19.13], [-7.19, 1.33, 19.13], [-0.68, -0.5, 19.43], [-5.04, -3.73, 20.54], [-4.88, 3.03, 20.84], [-2.43, -0.29, 20.84], [-6.8, -5.03, 21.13], [-7.49, 2.61, 21.62], [-2.29, -1.69, 21.64], [-6.66, -4.92, 22.74], [-5.35, -3.96, 22.76], [-2.16, -1.59, 23.25], [-6.36, 0.89, 23.51], [-4.91, -1.07, 23.51], [-3.89, -2.87, 23.88], [-5.07, 4.4, 24.95], [-8.08, 0.67, 25.25], [-5.64, -2.65, 25.25], [-6.78, 3.11, 25.62], [-10.68, 0.23, 25.9], [-5.47, -4.04, 26.06], [-6.66, 3.2, 27.29], [-5.33, 4.2, 27.23], [-9.29, 1.27, 27.64], [-4.04, -1.39, 27.98], [-6.37, 1.82, 28.06], [-7.02, -5.19, 27.96], [-2.59, 0.34, 56.51], [-6.28, 2.69, 56.48], [-8.11, 1.51, 54.84], [-4.32, -1.13, 53.82], [-6.27, 1.5, 52.83], [-2.48, -1.13, 51.81], [-4.31, -2.34, 50.18], [-4.33, 0.03, 50.12], [-6.3, 1.55, 46.88], [-2.43, -1.35, 46.82], [-4.25, -2.56, 45.2], [-4.37, 0.08, 44.19], [-6.32, 2.7, 43.18], [-2.53, 0.07, 42.16], [-4.36, -1.14, 40.54], [-8.06, 1.23, 40.48], [-6.35, 2.75, 37.24], [-2.48, -0.15, 37.18], [-4.31, -1.36, 35.56], [-8.09, 1.27, 34.55], [-2.47, -1.35, 33.53], [-6.29, 1.29, 32.51], [-4.46, 0.14, 30.77], [-4.21, -2.76, 30.95], [-6.26, 0.34, 56.51], [-6.05, -2.58, 56.48], [-7.88, -3.77, 54.84], [-7.99, -1.13, 53.82], [-6.05, -3.77, 52.83], [-6.16, -1.13, 51.81], [-7.98, -2.34, 50.18], [-8.01, 0.03, 50.12], [-6.08, -3.72, 46.88], [-6.11, -1.35, 46.82], [-7.93, -2.56, 45.2], [-8.04, 0.08, 44.19], [-6.09, -2.57, 43.18], [-6.21, 0.07, 42.16], [-8.03, -1.14, 40.54], [-7.83, -4.04, 40.48], [-6.13, -2.52, 37.24], [-6.16, -0.15, 37.18], [-7.98, -1.36, 35.56], [-7.87, -4.0, 34.53], [-6.14, -1.35, 33.54], [-6.0, -3.99, 32.53], [-8.08, 0.17, 30.75], [-7.88, -2.76, 31.02], [-9.94, 0.34, 56.51], [-2.6, 2.69, 56.48], [-4.43, 1.51, 54.84], [-4.54, 4.14, 53.82], [-2.6, 1.5, 52.83], [-9.83, -1.13, 51.81], [-4.53, 2.93, 50.18], [-0.66, 0.03, 50.12], [-2.63, 1.55, 46.88], [-9.78, -1.35, 46.82], [-4.48, 2.71, 45.2], [-0.69, 0.08, 44.19], [-2.64, 2.7, 43.18], [-9.88, 0.07, 42.16], [-4.58, 4.13, 40.54], [-4.38, 1.23, 40.48], [-2.68, 2.75, 37.24], [-9.83, -0.15, 37.18], [-4.53, 3.91, 35.56], [-4.42, 1.27, 34.53], [-9.81, -1.36, 33.54], [-2.59, 1.27, 32.53], [-0.71, 0.14, 30.78], [-4.41, 2.5, 30.97]], "relaxed_positions_A": [[-8.14, -1.94, 7.66], [-9.51, -0.5, 7.49], [-7.16, -3.67, 7.49], [-2.64, 2.13, 7.95], [-6.58, -0.79, 8.3], [-5.23, 0.2, 8.23], [-2.56, 2.19, 9.52], [-8.35, -2.1, 9.67], [-5.11, 0.3, 9.91], [-3.82, 2.77, 10.33], [-2.38, 0.81, 10.33], [-6.82, -0.97, 10.62], [-4.12, 1.03, 11.69], [-7.16, -2.73, 12.04], [-8.61, -0.78, 12.04], [-5.86, -0.26, 12.31], [-2.65, 2.11, 12.8], [-8.47, -2.19, 12.82], [-5.72, -0.15, 13.92], [-4.41, 0.81, 13.94], [-8.34, -2.09, 14.43], [-1.51, 0.39, 14.72], [-3.97, 3.71, 14.72], [-2.96, 1.89, 15.02], [-7.33, -1.35, 16.13], [-3.27, 0.15, 16.43], [-4.71, 2.1, 16.43], [-1.96, 2.63, 16.72], [-5.88, -0.27, 17.21], [-4.58, 0.69, 17.23], [-8.94, -2.54, 18.33], [-7.64, -1.57, 18.35], [-4.44, 0.8, 18.84], [-3.12, 3.28, 19.13], [-1.68, 1.33, 19.13], [-6.19, -0.5, 19.43], [-3.43, 1.54, 20.54], [-6.5, -2.24, 20.84], [-7.94, -0.29, 20.84], [-5.18, 0.24, 21.13], [-1.98, 2.61, 21.62], [-7.8, -1.69, 21.64], [-5.04, 0.35, 22.74], [-3.74, 1.31, 22.76], [-7.67, -1.6, 23.26], [-0.84, 0.89, 23.52], [-3.3, 4.2, 23.51], [-2.28, 2.39, 23.86], [-6.7, -0.87, 24.94], [-2.57, 0.65, 25.23], [-4.02, 2.61, 25.24], [-8.43, -2.12, 25.64], [-5.18, 0.25, 25.9], [-3.85, 1.22, 26.04], [-8.3, -2.04, 27.3], [-6.96, -1.06, 27.28], [-3.77, 1.27, 27.63], [-9.54, -1.38, 28.08], [-8.0, -3.46, 28.0], [-5.39, 0.07, 27.95], [-6.52, 3.33, 7.66], [-3.99, -0.5, 7.49], [-5.54, 1.6, 7.49], [-8.15, 2.13, 7.95], [-1.06, -0.79, 8.3], [-10.75, 0.2, 8.23], [-4.17, -3.08, 9.52], [-2.84, -2.1, 9.67], [-6.72, -4.97, 9.91], [-5.44, -2.5, 10.33], [-7.89, 0.81, 10.33], [-1.31, -0.97, 10.62], [-5.74, -4.24, 11.69], [-5.55, 2.54, 12.04], [-3.1, -0.78, 12.04], [-0.35, -0.26, 12.31], [-8.17, 2.11, 12.8], [-2.96, -2.19, 12.82], [-4.11, 5.12, 13.92], [-6.03, -4.46, 13.94], [-2.82, -2.09, 14.43], [-7.02, 0.39, 14.72], [-5.58, -1.56, 14.72], [-4.58, -3.38, 15.02], [-1.82, -1.35, 16.13], [-8.78, 0.15, 16.43], [-6.33, -3.17, 16.43], [-3.57, -2.64, 16.72], [-4.27, 5.0, 17.21], [-6.19, -4.58, 17.23], [-3.43, -2.54, 18.33], [-2.13, -1.57, 18.35], [-6.05, -4.47, 18.84], [-4.74, -1.99, 19.13], [-7.19, 1.33, 19.13], [-0.68, -0.5, 19.43], [-5.04, -3.73, 20.54], [-4.88, 3.03, 20.84], [-2.43, -0.29, 20.84], [-6.8, -5.03, 21.13], [-7.49, 2.61, 21.62], [-2.29, -1.69, 21.64], [-6.66, -4.92, 22.74], [-5.35, -3.96, 22.76], [-2.16, -1.6, 23.26], [-6.36, 0.88, 23.52], [-4.91, -1.07, 23.52], [-3.89, -2.88, 23.87], [-5.08, 4.39, 24.93], [-8.09, 0.66, 25.24], [-5.64, -2.65, 25.25], [-6.79, 3.1, 25.64], [-10.69, 0.23, 25.9], [-5.47, -4.04, 26.05], [-6.67, 3.2, 27.3], [-5.34, 4.19, 27.25], [-9.29, 1.27, 27.64], [-4.03, -1.39, 28.01], [-6.37, 1.82, 28.08], [-7.02, -5.2, 27.94], [-2.59, 0.36, 56.5], [-6.28, 2.71, 56.47], [-8.11, 1.53, 54.83], [-4.32, -1.11, 53.81], [-6.27, 1.52, 52.82], [-2.48, -1.11, 51.8], [-4.31, -2.32, 50.17], [-4.33, 0.05, 50.11], [-6.3, 1.57, 46.87], [-2.44, -1.33, 46.81], [-4.26, -2.54, 45.19], [-4.37, 0.1, 44.18], [-6.32, 2.72, 43.17], [-2.54, 0.09, 42.16], [-4.36, -1.12, 40.53], [-8.06, 1.25, 40.47], [-6.36, 2.77, 37.23], [-2.49, -0.13, 37.17], [-4.31, -1.34, 35.55], [-8.1, 1.3, 34.55], [-2.47, -1.34, 33.53], [-6.29, 1.31, 32.52], [-4.48, 0.17, 30.79], [-4.17, -2.75, 30.94], [-6.27, 0.36, 56.5], [-6.06, -2.56, 56.47], [-7.89, -3.74, 54.83], [-8.0, -1.11, 53.81], [-6.05, -3.75, 52.82], [-6.16, -1.11, 51.8], [-7.98, -2.32, 50.17], [-8.01, 0.05, 50.11], [-6.08, -3.7, 46.87], [-6.11, -1.33, 46.81], [-7.93, -2.54, 45.19], [-8.05, 0.1, 44.18], [-6.1, -2.55, 43.17], [-6.21, 0.09, 42.16], [-8.03, -1.12, 40.53], [-7.84, -4.02, 40.47], [-6.13, -2.5, 37.23], [-6.16, -0.13, 37.17], [-7.98, -1.34, 35.55], [-7.86, -3.98, 34.54], [-6.15, -1.34, 33.53], [-6.01, -3.98, 32.52], [-8.12, 0.19, 30.75], [-7.86, -2.76, 30.99], [-9.94, 0.36, 56.5], [-2.61, 2.71, 56.47], [-4.44, 1.53, 54.83], [-4.55, 4.16, 53.81], [-2.6, 1.52, 52.82], [-9.83, -1.11, 51.8], [-4.53, 2.96, 50.17], [-0.66, 0.05, 50.11], [-2.63, 1.57, 46.87], [-9.79, -1.33, 46.81], [-4.48, 2.73, 45.19], [-0.7, 0.1, 44.18], [-2.65, 2.72, 43.17], [-9.88, 0.09, 42.16], [-4.58, 4.16, 40.53], [-4.39, 1.25, 40.47], [-2.68, 2.77, 37.23], [-9.84, -0.13, 37.17], [-4.53, 3.93, 35.55], [-4.43, 1.3, 34.54], [-9.81, -1.34, 33.53], [-2.59, 1.29, 32.54], [-0.77, 0.16, 30.78], [-4.39, 2.52, 30.96]], "largest_force_eV_per_A": 0.046}, "notes_on_the_results": {"warnings": ["Alone, the slab of ZrSe₃ has states deep in its gap, as a face that isn't fully reconstructed does. Its bare levels, the dipole and the work may therefore be far from a real surface's."]}, "run_times": ["structure search with the learned potential PET-MAD and D3 (192 atoms): 606 s on 16 vCPUs (AMD EPYC).", "r²SCAN+rVV10 potentials and edges of a bulk crystal in our DFT code, 2 runs (8 to 12 atoms): 7 to 10 s each on 16 vCPUs (AMD EPYC).", "HSE06 band edges of a bulk crystal in our DFT code, 2 runs (8 to 12 atoms): 9 to 29 s each on 16 vCPUs (AMD EPYC, Intel Xeon).", "r²SCAN+rVV10 relaxation of a slab in our DFT code, 3 runs (72 to 192 atoms): 104 to 735 s each on 16 vCPUs (AMD EPYC, Intel Xeon).", "r²SCAN+rVV10 single point of a slab in our DFT code, 3 runs (72 to 192 atoms): 81 to 476 s each on 16 vCPUs (AMD EPYC)."]}